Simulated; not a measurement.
{"film": "amorphous In–Ga–Zn oxide (In:Ga:Zn = 10:1:1)", "defect": "one H in an oxygen vacancy", "series": "Single H atoms in oxygen vacancies in amorphous In–Ga–Zn oxide (In:Ga:Zn = 10:1:1), from site to site", "method": "Plane-wave PAW DFT in our DFT code, at the one k-point (¼, ¼, ¼) and at the film's own fixed lattice. r²SCAN found the structures, with the middle of a smooth cutoff at 330 eV in the searches and then at 540 eV. HSE06, DD-PBE0 and HISS are single points at those structures, at 510 eV. DD-PBE0 has 1/ε∞ = 0.25 of exact exchange, by the film's calculated ε∞, and HISS is a double range-separated hybrid. An even number of electrons was relaxed without spin, and then tested for a lower magnetic state in r²SCAN, but in the hybrids only at saddles with a narrow gap. \"HSE06, relaxed\" is no single point, but has each structure converged again in HSE06. At each charge DFT relaxed starting structures about the site, and for a full shell that stayed there a learned potential proposed more. The lowest form at the site was taken, which needn't be the lowest in the cell. Where hops were searched, it then settled, step by step, into any lower minimum that it reaches with its electrons kept, either over less than 0.2 eV or, if that minimum is no hop away, by a way no higher than its lowest hop. Values are for the settled form unless they say otherwise. Only forms with the H on metal were searched, and a hydroxyl beside trapped electrons may lie lower. Further electrons count as the defect's if a metal within 4.2 Å of the H has a good share of them, so their trap may be a new bond beside it. Some starts at −1 moved metals or an O by 1 to 3 Å to make room for one, and how fast such a form arises is unknown. The learned potential followed up only the first round of those starts, and only where that gave a new or lower form. A hop moves an O or H by over 1.5 Å to another site, or changes what an H is bonded to. It keeps any trapped electrons at every minimum and saddle on its way, and in r²SCAN has a barrier back of at least 0.15 eV. Its barrier is r²SCAN's highest saddle over the start, with no zero-point energy or correction for images. Where it has several, those within 0.1 eV of that one were tested too, and some lower ones, as where its prefactor is large. Its rate adds the waiting time over any of them that lengthens the wait by a quarter or more in some method. An untested one may still be the slowest. A rate is along that one way, and counts no time in any minimum but the start. A hop's end may fall further. A single hop may be undone, so these aren't the activation energies of diffusion. Climbing-image nudged elastic bands (NEBs) ran towards the likeliest neighbouring minima. A saddle was sought at each hump, and any that converged was relaxed down both sides, until saddles, or NEBs with no hump, joined the two ends, or a few rounds had run. The lowest hops found are given, with each sort of end in turn. Rates are from harmonic transition-state theory with quantum modes and no thermal expansion, times Skodje and Truhlar's tunnelling factor for a parabolic barrier. A prefactor is one saddle's rate divided by exp(−barrier/kT), so it includes the zero-point energy, which the barrier leaves out. Every method's rate has r²SCAN's prefactor, in which any other mode within 15 cm⁻¹ of zero counts as 15. The modes are the whole cell's, at the lower cutoff. Structures and charges are r²SCAN's. In, Ga and Zn count as bonded to O within 2.65, 2.35 and 2.5 Å, and to H within 2.45, 2.2 and 2.25. A bond to O is broken or made if it passes that by 0.15 Å on both sides. Coordinates are in Å from the O, the vacant site, the H or the middle of two H.", "film's_making": "The film is modelled by 7 cubic, periodic and stoichiometric cells of 177 atoms, with no surface and no hydrogen of their own. A learned potential cooled each from a melt, at 30 K/ps from 1,900 to 700 K, at no pressure. Most compositions were cooled more slowly, but those like this one then tend to crystallise. 1 more of this film's cells was dropped for beginning to crystallise. r²SCAN relaxed the cells to zero pressure, though a cube keeps a shear stress of about 1 GPa, and aged them: it put a vacancy (neutral, and +2) or a proton at each O, or a hydride beside each metal atom, relaxed, undid that and relaxed again, and kept any form that was over 0.04 eV lower with no O–O or metal–metal bond. A wider search can still find lower ones. A sputtered or ALD film isn't made so, and its structure may differ.", "known_errors": "At 34 sites r²SCAN's search was repeated with twice the effort and another seed. Of their 50 lowest barriers, 37 stayed within 0.05 eV. The rest moved by a median of 24%, and three several-fold, mostly as the defect began in another form. At the full cutoff and with opposite finite differences, 12 hops' r²SCAN prefactors moved by 0.08 of a decade (root mean square; 20%), but the harmonic approximation itself wasn't tested. Converged again in cells eight times as large, in r²SCAN at the lower cutoff, 61 barriers moved by 0.10 eV (root mean square; 12% of their mean), and most where the defect rearranges the film widely. Nine more had saddles whose filled level lay over r²SCAN's conduction edge or within 0.3 eV of it, and at least four of those ionised. Even with their electrons kept at the defect, the nine fell by 25% on average (17% in HSE06 at those structures), and two by over 75%. At the same structures, 31 r²SCAN barriers differed in VASP by 0.05 eV (root mean square; 6%). Against the RPA at the same structures, 36 barriers of defects with H were on average 12% lower in r²SCAN, and 7 to 8% in HSE06 and DD-PBE0, while HISS's scattered by 12%. For 24 of bare vacancies, the root mean square difference was 5% in HSE06 and DD-PBE0, 10% in r²SCAN and 14% in HISS.", "lab_check": "We found no measured barrier or rate that is known to be this defect's, so these values are unchecked. Models of films' anneals and transistors' drift that were built on like calculations have missed their tests against measurements.", "cell": {"atoms": "In60 Ga6 Zn6 O105", "side_Å": 13.35, "film's_density_g/cm³": 6.57}, "site": "cell 5, site 167 (In3Zn), an O that was chosen at random, apart from its cell's others", "charges": [{"charge": "+1", "start": {"vacant_O_site_in_the_perfect_film": {"its_metals_(and_how_many_O_each_has)": "Zn at 2.03 Å (4 O), In at 2.13 Å (5 O), In at 2.16 Å (5 O), In at 2.37 Å (5 O)", "Bader_charge_e": -1.27, "electron's_potential_energy_over_the_mean_at_O_eV": -0.37}, "hydrogen_is": "H on metal", "hydrogen": [{"nearest_O_Å": 2.881, "its_metals": "In at 1.87 Å (4 O), In at 2.00 Å (4 O)", "Bader_charge_e": -0.43}]}, "search": "36 relaxations at neighbouring places, 23 NEBs and 27 saddles", "hops": [{"hop": "from H on metal to a hydroxyl", "saddles_on_the_way": 2, "H_moves_Å": [2.38], "film's_change": {"furthest_move": "In by 1.12 Å", "move_over_0.5_Å": "1 In and 2 O", "bonds_broken": "4 In–O", "bonds_made": "2 In–O and 2 Zn–O"}, "saddle": {"its_unstable_mode_moves_most": "H", "hydrogen": [{"nearest_O_Å": 1.626, "its_metals": "In at 1.83 Å (3 O)", "Bader_charge_e": -0.07}], "atoms_within_3.5_Å_of_the_moving_H_xyz": "H 0.00 0.00 0.00; O 1.46 0.32 0.64; In -0.66 -0.77 -1.52; Zn 1.07 -0.86 2.09; In -2.24 1.23 0.41; Zn 1.27 2.23 0.74; O -0.55 2.65 -0.01; O 0.98 -2.09 -1.90; O 0.36 0.61 -2.98; O 1.62 -2.54 1.27; Zn 3.25 0.54 -0.18; O -2.12 0.89 2.41", "imaginary_wavenumber_cm⁻¹": 916}, "end": {"hydrogen_is": "a hydroxyl", "hydrogen": [{"nearest_O_Å": 0.97, "next_O_Å": 2.48, "between_those_O_Å": 2.81, "nearest_O's_metals": "Zn at 2.01 Å (4 O), Zn at 2.04 Å (4 O), Zn at 2.11 Å (4 O)", "Bader_charge_e": 0.57}], "trapped_electrons": {"of_the_highest_filled_level": "In with 3 O has 21% (and gains 0.73 e), In with 4 O has 10% (and gains 0.39 e)", "closest_of_those_metals": "In–In at 2.84 Å, against 3.60 in the perfect film"}}, "end_over_the_start_eV": {"r²SCAN": -0.58, "HSE06": -0.65, "DD-PBE0": -0.64, "HISS": -0.43, "HSE06, relaxed": -0.65}, "barrier_eV": {"r²SCAN": 0.89, "HSE06": 0.92, "DD-PBE0": 0.94, "HISS": 1.17, "HSE06, relaxed": 0.9}, "barrier's_range_across_methods": {"eV": 0.28, "percent_of_their_mean": 29}, "zero-point_change_eV": -0.08, "rates": {"100 °C": {"prefactor_THz": 1300.0, "log10_of_the_rate_per_second": {"r²SCAN": 3.1, "HSE06": 2.6, "DD-PBE0": 2.5, "HISS": -0.7, "HSE06, relaxed": 3.0}, "range_in_decades": 3.7, "H's_rate_over_D's": 2.1}, "250 °C": {"prefactor_THz": 710.0, "log10_of_the_rate_per_second": {"r²SCAN": 6.3, "HSE06": 5.9, "DD-PBE0": 5.8, "HISS": 3.6, "HSE06, relaxed": 6.2}, "range_in_decades": 2.7, "H's_rate_over_D's": 1.7}, "400 °C": {"prefactor_THz": 550.0, "log10_of_the_rate_per_second": {"r²SCAN": 8.1, "HSE06": 7.8, "DD-PBE0": 7.7, "HISS": 6.0, "HSE06, relaxed": 8.0}, "range_in_decades": 2.1, "H's_rate_over_D's": 1.6}}}, {"hop": "from H on metal to a hydroxyl", "saddles_on_the_way": 3, "H_moves_Å": [2.15], "film's_change": {"furthest_move": "In by 1.01 Å", "move_over_0.5_Å": "3 In, 3 O and 1 Zn", "bonds_broken": "4 In–O", "bonds_made": "5 In–O"}, "saddle": {"its_unstable_mode_moves_most": "H", "hydrogen": [{"nearest_O_Å": 1.54, "its_metals": "In at 1.91 Å (3 O), In at 2.26 Å (4 O)", "Bader_charge_e": -0.06}], "atoms_within_3.5_Å_of_the_moving_H_xyz": "H 0.00 0.00 0.00; O 0.03 1.50 0.34; In -0.26 -1.79 -0.63; In -1.87 0.72 1.04; Zn 1.70 1.79 1.41; O 0.84 0.23 -2.71; O -3.15 -0.36 -0.11; O -1.47 -1.46 -2.48; O 1.59 -2.58 -1.30; In -1.07 3.04 -0.86; Zn -2.74 0.00 -1.97; O -1.92 1.67 -2.24; O 2.56 0.17 2.22; O -1.59 0.47 3.04", "imaginary_wavenumber_cm⁻¹": 915}, "end": {"hydrogen_is": "a hydroxyl", "hydrogen": [{"nearest_O_Å": 0.973, "next_O_Å": 2.22, "between_those_O_Å": 3.14, "nearest_O's_metals": "Zn at 2.07 Å (4 O), In at 2.31 Å (6 O), In at 2.44 Å (4 O)", "Bader_charge_e": 0.57}], "trapped_electrons": {"of_the_highest_filled_level": "In with 3 O has 22% (and gains 0.69 e), In with 4 O has 12% (and gains 0.38 e)", "closest_of_those_metals": "In–In at 2.96 Å, against 3.60 in the perfect film"}}, "end_over_the_start_eV": {"r²SCAN": -0.62, "HSE06": -0.55, "DD-PBE0": -0.53, "HISS": -0.12, "HSE06, relaxed": -0.56}, "barrier_eV": {"r²SCAN": 0.93, "HSE06": 1.07, "DD-PBE0": 1.08, "HISS": 1.49, "HSE06, relaxed": 1.06}, "barrier's_range_across_methods": {"eV": 0.55, "percent_of_their_mean": 49}, "zero-point_change_eV": -0.14, "rates": {"100 °C": {"prefactor_THz": 5900.0, "log10_of_the_rate_per_second": {"r²SCAN": 3.2, "HSE06": 1.3, "DD-PBE0": 1.2, "HISS": -4.3, "HSE06, relaxed": 1.4}, "range_in_decades": 7.5, "H's_rate_over_D's": 2.3}, "250 °C": {"prefactor_THz": 2300.0, "log10_of_the_rate_per_second": {"r²SCAN": 6.4, "HSE06": 5.1, "DD-PBE0": 4.9, "HISS": 1.1, "HSE06, relaxed": 5.1}, "range_in_decades": 5.3, "H's_rate_over_D's": 1.8}, "400 °C": {"prefactor_THz": 1600.0, "log10_of_the_rate_per_second": {"r²SCAN": 8.2, "HSE06": 7.2, "DD-PBE0": 7.1, "HISS": 4.1, "HSE06, relaxed": 7.2}, "range_in_decades": 4.1, "H's_rate_over_D's": 1.6}}, "notes": ["Its prefactor is unusually large, as the modes are much softer at the saddle. The harmonic rate may be too high, or another of its saddles may limit it."]}, {"hop": "H moves among the metals", "saddles_on_the_way": 2, "H_moves_Å": [3.2], "film's_change": {"furthest_move": "O by 1.64 Å", "move_over_0.5_Å": "2 O", "bonds_broken": "2 In–O", "bonds_made": "3 In–O"}, "saddle": {"its_unstable_mode_moves_most": "H", "hydrogen": [{"nearest_O_Å": 2.202, "its_metals": "In at 1.86 Å (5 O), In at 2.26 Å (4 O)", "Bader_charge_e": -0.38}], "atoms_within_3.5_Å_of_the_moving_H_xyz": "H 0.00 0.00 0.00; In -1.03 1.53 -0.25; O 0.66 0.63 2.00; In -0.96 -0.64 1.94; Ga 1.28 0.37 -1.84; O 1.08 -1.44 -1.55; O -1.86 0.05 -1.59; O 0.44 2.04 -1.68; O -1.47 -2.28 0.82; O -2.28 0.93 1.50; Zn -2.29 -1.60 -0.86; O -0.45 3.30 1.06", "imaginary_wavenumber_cm⁻¹": 177}, "end": {"hydrogen_is": "H on metal", "hydrogen": [{"nearest_O_Å": 2.18, "its_metals": "Ga at 1.70 Å (4 O), In at 1.90 Å (5 O)", "Bader_charge_e": -0.4}]}, "end_over_the_start_eV": {"r²SCAN": 1.75, "HSE06": 1.79, "DD-PBE0": 1.79, "HISS": 2.02, "HSE06, relaxed": 1.77}, "barrier_eV": {"r²SCAN": 1.96, "HSE06": 1.93, "DD-PBE0": 1.94, "HISS": 2.13, "HSE06, relaxed": 1.92}, "barrier's_range_across_methods": {"eV": 0.21, "percent_of_their_mean": 11}, "zero-point_change_eV": -0.03, "rates": {"100 °C": {"prefactor_THz": 78.0, "log10_of_the_rate_per_second": {"r²SCAN": -12.5, "HSE06": -12.2, "DD-PBE0": -12.3, "HISS": -14.9, "HSE06, relaxed": -12.1}, "range_in_decades": 2.9, "H's_rate_over_D's": 1.1}, "250 °C": {"prefactor_THz": 74.0, "log10_of_the_rate_per_second": {"r²SCAN": -5.0, "HSE06": -4.7, "DD-PBE0": -4.8, "HISS": -6.7, "HSE06, relaxed": -4.6}, "range_in_decades": 2.0, "H's_rate_over_D's": 1.1}, "400 °C": {"prefactor_THz": 72.0, "log10_of_the_rate_per_second": {"r²SCAN": -0.8, "HSE06": -0.6, "DD-PBE0": -0.7, "HISS": -2.1, "HSE06, relaxed": -0.5}, "range_in_decades": 1.6, "H's_rate_over_D's": 1.1}}}]}], "note_on_the_runs": "A run of rough relaxations has up to four, with the time of all and the steps of the longest.", "run_times": ["rough r²SCAN relaxations of a search, in our DFT code, 9 runs (177 atoms): 370 to 659 s each on 8 vCPUs (AMD EPYC).", "rough r²SCAN bands, with their saddles and descents, in our DFT code, 23 runs (177 atoms): 223 to 3,030 s each on 8 vCPUs (AMD EPYC, Intel Xeon).", "r²SCAN saddle search and single point, in our DFT code, 3 runs (177 atoms): 213 to 376 s each on 8 vCPUs (AMD EPYC, Intel Xeon).", "single points in HSE06, DD-PBE0, HISS, with the search for lower states, in our DFT code, 6 runs (177 atoms): 766 to 3,153 s each on 16 vCPUs (AMD EPYC, Intel Xeon).", "HSE06 saddle search and single point, in our DFT code, 3 runs (177 atoms): 949 to 1,270 s each on 16 vCPUs (AMD EPYC).", "r²SCAN relaxation and single point, in our DFT code, 3 runs (177 atoms): 198 to 737 s each on 8 vCPUs (AMD EPYC, Intel Xeon).", "HSE06 relaxation and single point, in our DFT code, 3 runs (177 atoms): 675 to 1,599 s each on 16 vCPUs (AMD EPYC, Intel Xeon).", "the whole cell's rough r²SCAN force constants, by finite differences, in our DFT code (177 atoms): 4,341 s on 16 vCPUs (AMD EPYC 9R45).", "the whole cell's rough r²SCAN force constants, by finite differences, in our DFT code, 3 runs (177 atoms): 14,416 to 21,493 s each on 4 vCPUs (AMD EPYC)."]}